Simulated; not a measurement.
{"series": "Pairs of an interstitial O with a defect on a site of In in crystalline InGaZnO4 with Ga and Zn ordered, at the charge +1", "what_changes": "the partner", "about": "These values are gathered from the members' own records, and the series may have further members that aren't given here. A pair of members is compared in the methods that have both. The methods disagree on it if two put it in opposite orders, each by more than any stated margin, and it's otherwise too close to tell if one is within that margin. Signs are counted likewise. A percentage is null where the mean size is within the margin. Agreement between methods doesn't show that they're right.", "quantities": [{"quantity": "the relaxation volume with the Fermi level tied to the conduction band's edge, in Å³", "methods_and_checks": ["Plane-wave PAW DFT, from supercells' stresses, with each method on its own lattice. Against measurements, and as a share of their mean size, HSE06 missed the volumes of 12 dopants in Si, Ge, GaAs and diamond by 20% on average, the pressure shifts of 16 levels in Si, Ge, GaAs and InP by 19%, and the traceless dipoles of 6 defects in Si and diamond by 26%, with every clear sign right. Most of those levels' shifts are largely the band's own. No other host was checked, and so no oxide or nitride."], "members": [{"member": "Hf on a site of In", "HSE06": 14.1, "DD-r²SCAN": 13.8, "r²SCAN": 13.3}, {"member": "W on a site of In", "HSE06": 13.4, "DD-r²SCAN": 11.9, "r²SCAN": 11.4}], "agreement": {"margin": 0.7, "all methods": {"on_each_member's_sign": {"agree": 2, "disagree": 0}, "on_each_pair's_order": {"agree": 0, "disagree": 0, "too_close_to_tell": 1}}, "DD-r²SCAN against HSE06": {"on_each_member's_sign": {"agree": 2, "disagree": 0}, "on_each_pair's_order": {"agree": 0, "disagree": 0, "too_close_to_tell": 1}, "mean_difference": -0.9, "mean_absolute_difference_as_percent_of_the_mean_size": 6.5, "mean_absolute_difference_in_changes_between_members_as_percent_of_their_mean_size": null}, "r²SCAN against HSE06": {"on_each_member's_sign": {"agree": 2, "disagree": 0}, "on_each_pair's_order": {"agree": 0, "disagree": 0, "too_close_to_tell": 1}, "mean_difference": -1.4, "mean_absolute_difference_as_percent_of_the_mean_size": 10.2, "mean_absolute_difference_in_changes_between_members_as_percent_of_their_mean_size": null}}}]}